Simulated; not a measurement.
{"property": "ideal shear strength", "host": "Ge", "host_structure": "diamond-cubic", "load": "shear on (1 1 1) along [1 1 -2]", "guest": "Se on 1 of 16 Ge sites", "cell": "Ge15Se", "series": ["The ideal strength of diamond-cubic Ge in shear on (1 1 1) along [1 1 -2], with a guest on 1 of 16 Ge sites", "The ideal strength of diamond-cubic Ge in shear on (1 1 1) along [1 1 -2], by its share of Se on Ge sites"], "definition": "The crystal's (1 1 1) planes, whose normal is z, are sheared evenly towards [1 1 -2], which is x, with its atoms and the other five stresses relaxed. The guests form an ordered, neutral superlattice, whether or not so much would dissolve. Its planes of guests can set the peak, so a random solution's strength may be quite different. The ideal strength is the first peak of the true stress against the engineering strain, along a path that keeps the cell's periodicity and the symmetry that the load leaves. It is an upper bound for a crystal with no defects, and real ones usually fail far below it.", "method": "r²SCAN, PBEsol and RPBE each relaxed the crystal and followed its own path, in VASP 6.6.1 (a patched build), in a cell of 16 atoms with 216 k-points and Gaussian smearing of 0.1 eV. All values are from plane waves to 600 eV and the PAW datasets Ge_d_GW and Se_GW. Stresses were corrected for the basis's Pulay stress. An optimiser of ours relaxed whatever the load's symmetry leaves free, until what was left should change the stress by about 1% or 0.02 GPa, though a point, even the peak, can be some 6% high where the crystal is about to give way. The highest point was then nudged, within that symmetry, and relaxed again more tightly. A fall of under 2% or 0.1 GPa isn't counted as a peak. The peak is the highest calculated point, so its strain can be off by half a step, and its stress can be about 2% low. HSE06 is a single point at r²SCAN's peak, on 8 k-points. Its stress is the slope of its energy along that path, with r²SCAN's change to the finer mesh added, so it only estimates its own peak. The runs had no spin, and at the highest stress a start from parallel moments found no lower state. With no load, the cell was also relaxed from a shake, which found nothing over 0.015 eV lower. It was then relaxed with each unlike bond of the guest pulled open by 1 Å, and with two open, which found nothing over 0.01 eV lower. The pure host's path, on its own usual k-mesh, was tested near its highest stress, and further back if it was unstable there. The test took the phonons by finite displacements (Phonopy), at the 16 wavevectors of a supercell of 32 atoms with 64 k-points, and long waves in every direction from the elastic constants under that stress. It misses instabilities at other wavevectors, and any that has healed by that strain. Wavevectors are in the conventional cell's reciprocal vectors. Gaps are those on the k-mesh. There is no spin–orbit coupling, zero-point motion or temperature.", "known_errors": "Values of this sort haven't been checked against measurements. In a sample of cases, a finer k-mesh with less smearing moved most peaks by under 1%, but several metals' by up to 7%. Where a curve pauses, the mesh can also decide whether that pause counts as the first peak, and so change the value severalfold. Single points in a second code, our DFT code, on the same structures gave most peak stresses within 2%, and all over 1 GPa within 6%. Where PBEsol's peak was estimated in the same way as HSE06's, as a test, it missed that functional's own by 1% at the median, but by over 10% in a few cases. With free carriers the first slope is less certain than the peak. On the finer mesh with less smearing it rose by 6% with B in Si, though it didn't move with Si in AlN.", "peak_stress_GPa": {"r2SCAN": 4.69, "PBEsol": 3.23, "RPBE": 3.73, "HSE06": 4.82}, "agreement": "The methods span 1.59 GPa, or 39% of their mean size.", "strain_at_the_peak_percent": {"r2SCAN": 35.9, "PBEsol": 29.9, "RPBE": 31.5}, "how_the_path_ends": {"r2SCAN": "The stress falls steeply or the crystal gives way between the peak and a strain of 36.8%.", "PBEsol and RPBE": "The stress passes through a smooth peak."}, "earlier_instability": "Whether a distortion that the path forbids sets in earlier wasn't tested. In r²SCAN, in the pure host, no tested phonon or long wave is clearly unstable at a strain of 24.5%, where the stress is 98% of its highest.", "pure_host_peak_stress_on_the_same_k_points_GPa": {"r2SCAN": 6.19, "PBEsol": 4.73, "RPBE": 4.94}, "change_from_the_pure_host_percent": {"r2SCAN": -24.2, "PBEsol": -31.7, "RPBE": -24.5}, "agreement_on_the_change": "The methods agree on the sign. They span 7.5 percentage points, or 28% of their mean size.", "unstrained_crystal": {"space_group": "F-43m (216)", "conventional_cell_to_which_the_indices_refer_as_a_mean_over_the_supercell": {"r2SCAN": {"a_ang": 5.741}, "PBEsol": {"a_ang": 5.731}, "RPBE": {"a_ang": 5.887}}, "volume_that_the_guest_adds_good_to_about_1_r2SCAN_ang3": 12.2, "structure_r2SCAN": {"cell_ang": [[-2.345, 4.061, 6.632], [-2.345, -4.061, 6.632], [4.689, 0.0, 6.632]], "atoms_ang": ["Ge 0.000 0.000 2.616", "Ge 2.355 0.000 3.309", "Ge 2.223 0.000 5.760", "Ge -1.177 -2.039 3.309", "Ge -1.111 -1.925 5.760", "Ge 1.177 -2.039 6.639", "Ge 1.167 -2.022 9.122", "Ge -1.177 2.039 3.309", "Ge -1.111 1.925 5.760", "Ge 1.177 2.039 6.639", "Ge 1.167 2.022 9.122", "Ge -2.355 0.000 6.639", "Ge -2.334 0.000 9.122", "Ge 0.000 0.000 9.948", "Ge 0.000 0.000 12.424", "Se 0.000 0.000 0.000"]}}, "path_r2SCAN": {"columns": ["strain_percent", "stress_GPa", "energy_meV_per_atom", "volume_change_percent", "strain_along_z_percent", "the_Ge–Ge_bond_that_stretches_most_ang", "gap_eV"], "rows": ["0.0 | 0.0 | 0.0 | 0.0 | 0.0 | 2.455 | 0.0", "1.4 | 0.35 | 0.3 | -0.1 | 0.0 | 2.458 | 0.0", "3.5 | 0.8 | 2.2 | -0.2 | 0.1 | 2.466 | 0.0", "7.0 | 1.34 | 7.7 | -0.4 | 0.6 | 2.479 | 0.0", "10.5 | 1.86 | 16.0 | -0.7 | 0.8 | 2.49 | 0.0", "14.0 | 2.36 | 26.9 | -1.1 | 1.1 | 2.5 | 0.0", "17.5 | 2.86 | 40.4 | -1.7 | 1.2 | 2.512 | 0.0", "21.0 | 3.42 | 56.7 | -2.1 | 1.2 | 2.525 | 0.0", "24.5 | 3.92 | 75.8 | -2.6 | 1.0 | 2.535 | 0.0", "28.0 | 4.3 | 97.4 | -3.4 | 0.8 | 2.543 | 0.0", "31.5 | 4.57 | 120.6 | -4.0 | 0.5 | 2.552 | 0.0", "35.0 | 4.68 | 144.9 | -4.7 | 0.2 | 2.562 | 0.0", "35.9 | 4.69 | 151.2 | -4.9 | 0.1 | 2.565 | 0.0", "36.8 | 4.01 | 155.5 | -5.5 | 0.6 | 2.617 | 0.0"]}, "path_PBEsol_strain_percent_and_stress_GPa": "0.0 0.0; 1.4 0.3; 3.5 0.69; 7.0 1.16; 10.5 1.58; 14.0 1.97; 17.5 2.33; 21.0 2.75; 24.5 3.06; 28.0 3.23; 29.9 3.23; 31.5 3.23; 35.0 3.1", "path_RPBE_strain_percent_and_stress_GPa": "0.0 0.0; 1.4 0.31; 3.5 0.75; 7.0 1.37; 10.5 1.88; 14.0 2.31; 17.5 2.67; 21.0 3.03; 24.5 3.37; 28.0 3.61; 31.5 3.73; 35.0 3.72; 38.5 2.92", "at_the_highest_stress_r2SCAN": {"space_group": "Cm (8)", "stresses_xx_yy_zz_yz_xz_xy_GPa_tension_positive": [-0.01, 0.0, -0.01, 0.0, 4.69, 0.0], "bonds_in_the_cell_with_their_lengths_unstrained_and_here_ang": ["2 Ge–Ge: 2.45 to 2.57", "2 Ge–Ge: 2.45 to 2.56", "1 Ge–Se: 2.62 to 2.71", "2 Ge–Ge: 2.48 to 2.56", "3 Ge–Ge: 2.48 to 2.55", "3 Ge–Ge: 2.48 to 2.54", "1 Ge–Se: 2.62 to 2.68", "3 more sets", "2 Ge–Ge: 2.48 to 2.45", "6 Ge–Ge: 2.48 to 2.44", "2 Ge–Se: 2.62 to 2.57"], "structure": {"cell_ang": [[0.17, 4.094, 6.64], [0.17, -4.094, 6.64], [6.795, 0.0, 6.64]], "atoms_ang": ["Ge 1.066 0.000 2.576", "Ge 3.390 0.000 3.341", "Ge 4.188 0.000 5.655", "Ge 0.031 -2.077 3.377", "Ge 1.048 -2.016 5.730", "Ge 3.419 -2.081 6.708", "Ge 4.471 -2.041 9.037", "Ge 0.031 2.077 3.377", "Ge 1.048 2.016 5.730", "Ge 3.419 2.081 6.708", "Ge 4.471 2.041 9.037", "Ge 0.053 0.000 6.756", "Ge 1.171 0.000 9.047", "Ge 3.528 0.000 10.005", "Ge 4.531 0.000 12.344", "Se -0.188 0.000 0.173"]}}, "gaps_there_on_HSE06's_mesh_eV": {"HSE06": 0.0, "r2SCAN": 0.0}, "run_times": ["r²SCAN relaxation of the crystal, in VASP, 2 runs (2 atoms): 35 to 154 s each on 16 vCPUs (AMD EPYC).", "r²SCAN relaxations of the crystal with its guest, in VASP, 2 runs (16 atoms): 3,321 to 3,616 s each on 32 vCPUs (AMD EPYC).", "r²SCAN relaxation of the crystal, in VASP, 2 runs (16 atoms): 2,744 to 4,364 s each on 32 vCPUs (AMD EPYC).", "r²SCAN relaxations along the path, in VASP, 19 runs (16 atoms): 1,383 to 9,675 s each on 32 vCPUs (AMD EPYC, Intel Xeon).", "r²SCAN relaxations along the path, in VASP, 7 runs (2 atoms): 726 to 1,581 s each on 16 vCPUs (AMD EPYC, Intel Xeon).", "r²SCAN phonons and stiffness of the unstrained crystal, in VASP (32 atoms): 3,230 s on 32 vCPUs (AMD EPYC).", "r²SCAN phonons and stiffness of the strained crystal, in VASP (32 atoms): 5,854 s on 32 vCPUs (Intel Xeon).", "r²SCAN single point at the peak, and a trial of moments, in VASP (16 atoms): 2,218 s on 32 vCPUs (AMD EPYC).", "HSE06 single point at the peak, in VASP (16 atoms): 2,908 s on 32 vCPUs (Intel Xeon).", "r²SCAN single point at the peak, in VASP (16 atoms): 155 s on 32 vCPUs (AMD EPYC).", "PBEsol relaxation of the crystal, in VASP (16 atoms): 824 s on 32 vCPUs (AMD EPYC).", "PBEsol relaxations along the path, in VASP, 8 runs (16 atoms): 1,307 to 4,546 s each on 32 vCPUs (AMD EPYC).", "PBEsol relaxation of the crystal, in VASP (2 atoms): 47 s on 16 vCPUs (AMD EPYC).", "PBEsol relaxations along the path, in VASP (2 atoms): 526 s on 16 vCPUs (AMD EPYC).", "RPBE relaxation of the crystal, in VASP (16 atoms): 404 s on 32 vCPUs (Intel Xeon).", "RPBE relaxations along the path, in VASP, 10 runs (16 atoms): 1,291 to 3,503 s each on 32 vCPUs (AMD EPYC).", "RPBE relaxation of the crystal, in VASP (2 atoms): 286 s on 16 vCPUs (AMD EPYC).", "RPBE relaxations along the path, in VASP (2 atoms): 551 s on 16 vCPUs (AMD EPYC)."]}